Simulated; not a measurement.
{"material": "F-43m ZnTe(110) on R-3m RbDyO₂(10-14)", "family": "junctions of semiconductors and insulators", "design": {"substrate": "RbDyO2", "film": "ZnTe", "fit": 1}, "method": "One abrupt interface between two stoichiometric slabs in vacuum, at 0 K, with the film strained to the substrate. Indices are on the axes of each space group's standard setting. Each crystal was relaxed beforehand in r²SCAN+rVV10 in VASP. The learned potential PET-MAD ranked its faces and endings, and with D3 chose the arrangement, and but for magnetic metals and some other magnets set the film's thinning and inner displacements and each slab's far face, which DFT holds as they are. r²SCAN+rVV10 in our DFT code (PAW, 480 eV, dipole correction) relaxed up to 6 Å on each side of the interface, and the same atoms of each slab alone, for up to three pairs of endings. The values are those of the pair with the highest work of separation less the cost of its two cuts, which is the potential's less what the bare slabs gain in DFT. Band edges are those of the unstrained bulk crystals in HSE06, plus any spin–orbit shift from r²SCAN in VASP, lined up by the atoms' potentials in each slab's middle, and followed to the interface along any field there.", "check_against_measurements": {"summary": "The valence offsets were compared with published measurements on 103 pairs, whatever face was measured, and the conduction offsets on 40, many of them derived from measured gaps. They were 0.91 and 0.93 eV off (root mean square). Half of the valence offsets were within 0.38 eV, but 19 missed by over 1 eV, and the worst by 3.9 eV. Sorted afterwards, those with a face that is said to be made neutral by a partly filled plane, or with a warning of a field, did no better than predicting no change, and those with a gap of over 6 eV were about 1.2 eV off. The work and the dipole are unchecked. About a fifth of the library was added after this comparison: most of its magnets, ordered alloys and semimetals, every crystal of over 24 atoms, and those with Pr, Nd or a noble gas.", "properties": {"valence offset": {"bar": "missed, with a mean error in a change of 0.92 eV, against a bar of 0.35 and 1.76 for predicting no change", "least_change_taken_as_resolved": "0.95 eV"}, "conduction offset": {"bar": "missed, with a mean error in a change of 0.70 eV, against a bar of 0.35 and 1.42 for predicting no change", "least_change_taken_as_resolved": "0.95 eV"}}}, "known_limit": "Where our DFT code holds a lanthanide's 4f shell in the core, it uses pslibrary's PAW files with an added f projector. That projector was set by agreement with VASP, so a repeat in VASP isn't wholly independent. Our DFT code often warns that a k-mesh, which is shifted off Γ, lacks the crystal's symmetry. For 107 bulk crystals with that warning, the HSE06 gaps were within 0.1 eV of VASP's. Its effect on the slabs is untested.", "warnings": ["The 4f electrons of Dy are held in the core, as for a trivalent atom, by pslibrary's PAW files with an added f projector that was set by agreement with VASP.", "Nothing tests how far the two crystals would react in time, or whether this interface could be grown. Other faces, endings or oxygen contents can give very different values."], "substrate": {"formula": "RbDyO2", "space_group": "R-3m", "lattice_lengths_A": [3.466, 3.466, 19.428], "face": "(10-14)", "cells_in_the_ending": 1, "outer_planes_before_relaxing": "RbDyO, O at 0.5 Å, RbDyO at 2.7 Å", "on_the_relaxed_bare_face": "each element's outermost atom lies at a depth of 0.0 Å for Rb, 0.2 Å for O and 0.5 Å for Dy", "hse06_gap_eV": 5.04, "r2scan_rvv10_gap_without_spin_orbit_coupling_eV": 4.04, "spin_orbit_coupling_included": true, "bare_ionisation_energy_eV": 4.73, "bare_electron_affinity_eV": -0.31}, "film": {"formula": "ZnTe", "space_group": "F-43m", "lattice_lengths_A": [6.085, 6.085, 6.085], "face": "(110)", "cells_in_the_ending": 1, "outer_planes_before_relaxing": "ZnTe, ZnTe at 2.2 Å", "on_the_relaxed_bare_face": "each element's outermost atom lies at a depth of 0.0 Å for Te and 0.7 Å for Zn", "note": "The lattice lengths are the unstrained crystal's, and the bare levels the strained film's.", "hse06_gap_eV": 2.03, "r2scan_rvv10_gap_without_spin_orbit_coupling_eV": 1.83, "spin_orbit_coupling_included": true, "bare_ionisation_energy_eV": 5.37, "bare_electron_affinity_eV": 3.34}, "fit": "3 cells of ZnTe(110) on 3 of RbDyO₂(10-14), with [1-1-2] along [20-2-1], in 79.2 Å² and 150 atoms; the film is strained by +2.1% and −1.3% in the plane and −0.3% along its normal", "values": {"valence_offset_eV": 1.18, "conduction_offset_eV": -1.82, "work_of_separation_J_per_m2": 0.46, "shortest_distance_across_A": 1.9, "interface_dipole_eV": 1.82, "alignment": "straddling (type I), with the lower conduction edge in ZnTe and the higher valence edge in ZnTe"}, "standard_errors": {}, "definitions": {"valence_offset_eV": "The film's valence edge less the substrate's.", "conduction_offset_eV": "The film's conduction edge less the substrate's.", "work_of_separation_J_per_m2": "The energy to part the interface into two relaxed slabs, with the film still strained.", "shortest_distance_across_A": "The shortest distance between an atom of the substrate and one of the film.", "interface_dipole_eV": "How far joining raises the film's levels against the substrate's, from where a common vacuum level puts them."}, "search": ["the learned potential PET-MAD, with D3's dispersion, relaxed 32 placings, and has a work of separation of 0.51 J/m² for this one", "RbDyO₂ ends, before relaxing and in one cell of its face, in RbDyO, O at 0.5 Å, RbDyO at 2.7 Å", "ZnTe ends, before relaxing and in one cell of its face, in ZnTe, ZnTe at 2.2 Å", "the potential has no spin, and was given Y in place of Dy"], "other_endings": [], "bonding": "shortest distance across 1.90 Å (Zn–O, the film's atom first); contacts within 1.17 times their covalent radii and 0.7 Å of both atoms' shortest: Zn–O 1.3 per nm² at 1.90 Å, Te–Rb 5.1 per nm² at 3.46–3.89 Å, Te–Dy 2.5 per nm² at 3.48–3.71 Å, Zn–Rb 1.3 per nm² at 3.97 Å", "structure": {"cell_A": [[0.0, 7.613, 0.0], [-10.399, 0.0, 0.0], [0.0, 0.0, 51.84]], "symbols": "O Rb Dy O O Rb Dy O O Rb Dy O O Rb Dy O O Rb Dy O O Rb Dy O O Rb Dy O O Rb Dy O O Rb Dy O O Rb Dy O O Rb Dy O O Rb Dy O O Rb Dy O O Rb Dy O O Rb Dy O O Rb Dy O O Rb Dy O O Rb Dy O O Rb Dy O O Rb Dy O O Rb Dy O O Rb Dy O O Rb Dy O O Rb Dy O Zn Te Zn Te Zn Te Zn Te Zn Te Zn Te Zn Te Zn Te Zn Te Zn Te Zn Te Zn Te Zn Te Zn Te Zn Te Zn Te Zn Te Zn Te Zn Te Zn Te Zn Te Zn Te Zn Te Zn Te Zn Te Zn Te Zn Te", "substrate_atoms": 96, "positions_from_the_learned_potential_A": [[-3.47, 6.51, 6.81], [-5.19, 4.13, 6.52], [-5.2, 0.28, 7.07], [-3.47, 1.85, 7.18], [-5.2, 0.47, 9.24], [-3.46, 5.7, 9.46], [-3.47, 2.0, 9.45], [-5.2, 3.46, 9.74], [-3.47, 2.03, 11.79], [-5.2, 7.33, 12.04], [-5.2, 3.53, 12.04], [-3.47, 5.03, 12.29], [-5.2, 3.61, 14.34], [-3.47, 1.3, 14.59], [-3.47, 5.11, 14.59], [-5.2, 6.61, 14.84], [-3.47, 5.19, 16.9], [-5.2, 2.88, 17.15], [-5.2, 6.68, 17.15], [-3.47, 0.57, 17.4], [-5.2, 6.76, 19.45], [-3.47, 4.46, 19.7], [-3.47, 0.65, 19.7], [-5.2, 2.15, 19.95], [-3.46, 0.7, 21.99], [-5.21, 6.13, 22.51], [-5.2, 2.18, 22.3], [-3.48, 3.71, 22.6], [-5.25, 2.3, 24.5], [-6.92, 0.16, 25.66], [-7.0, 3.8, 24.73], [-5.18, 5.07, 25.68], [-0.0, 6.51, 6.81], [-1.72, 4.13, 6.52], [-1.74, 0.28, 7.07], [-0.0, 1.85, 7.18], [-1.73, 0.47, 9.24], [-10.4, 5.7, 9.46], [-0.0, 2.0, 9.45], [-1.73, 3.46, 9.74], [-0.0, 2.03, 11.79], [-1.73, 7.33, 12.04], [-1.73, 3.53, 12.04], [-0.0, 5.03, 12.29], [-1.73, 3.61, 14.34], [-0.0, 1.3, 14.59], [-0.0, 5.11, 14.59], [-1.73, 6.61, 14.84], [-0.0, 5.19, 16.9], [-1.73, 2.88, 17.15], [-1.73, 6.68, 17.15], [-0.0, 0.57, 17.4], [-1.73, 6.76, 19.45], [-0.0, 4.46, 19.7], [-0.0, 0.65, 19.7], [-1.73, 2.15, 19.95], [-10.39, 0.73, 22.0], [-1.75, 6.04, 22.31], [-1.73, 2.17, 22.29], [-0.01, 3.69, 22.51], [-1.7, 2.27, 24.56], [-3.38, 7.49, 25.38], [-3.4, 3.67, 24.82], [-1.78, 5.16, 24.9], [-6.94, 6.51, 6.81], [-8.66, 4.13, 6.52], [-8.67, 0.28, 7.07], [-6.94, 1.85, 7.18], [-8.67, 0.47, 9.24], [-6.93, 5.7, 9.46], [-6.93, 2.0, 9.45], [-8.67, 3.46, 9.74], [-6.93, 2.03, 11.79], [-8.67, 7.33, 12.04], [-8.67, 3.53, 12.04], [-6.93, 5.03, 12.29], [-8.67, 3.61, 14.34], [-6.93, 1.3, 14.59], [-6.93, 5.11, 14.59], [-8.67, 6.61, 14.84], [-6.93, 5.19, 16.9], [-8.67, 2.88, 17.15], [-8.67, 6.68, 17.15], [-6.93, 0.57, 17.4], [-8.67, 6.76, 19.45], [-6.93, 4.46, 19.7], [-6.93, 0.65, 19.7], [-8.67, 2.15, 19.95], [-6.94, 0.72, 21.98], [-8.65, 6.07, 22.21], [-8.66, 2.18, 22.27], [-6.91, 3.73, 22.52], [-8.64, 2.33, 24.56], [-10.31, 0.05, 24.95], [-10.38, 3.9, 24.7], [-8.63, 5.3, 24.73], [-2.18, 1.76, 44.59], [-1.17, 7.11, 45.32], [-1.91, 5.97, 43.07], [-1.07, 3.44, 42.97], [-8.85, 7.21, 40.83], [-1.08, 7.23, 40.87], [-1.91, 5.95, 38.72], [-1.07, 3.43, 38.72], [-1.91, 2.14, 36.57], [-1.07, 7.24, 36.57], [-1.91, 5.95, 34.42], [-1.07, 3.43, 34.42], [-1.93, 2.14, 32.34], [-1.09, 7.24, 32.29], [-2.04, 5.93, 30.22], [-1.02, 3.49, 30.25], [-2.15, 1.87, 28.65], [-1.16, 7.19, 28.1], [-5.64, 4.3, 44.59], [-4.63, 2.03, 45.32], [-5.38, 0.89, 43.07], [-4.54, 5.98, 42.97], [-1.92, 2.14, 40.83], [-4.55, 2.15, 40.87], [-5.38, 0.88, 38.72], [-4.53, 5.97, 38.72], [-5.38, 4.68, 36.57], [-4.53, 2.16, 36.57], [-5.38, 0.88, 34.42], [-4.53, 5.97, 34.42], [-5.35, 4.72, 32.22], [-4.54, 2.17, 32.27], [-5.29, 0.86, 30.12], [-4.64, 5.92, 29.92], [-5.42, 4.74, 27.55], [-4.58, 2.16, 27.91], [-9.11, 6.83, 44.59], [-8.1, 4.57, 45.32], [-8.84, 3.43, 43.07], [-8.01, 0.9, 42.97], [-5.39, 4.68, 40.83], [-8.02, 4.69, 40.87], [-8.84, 3.41, 38.72], [-8.0, 0.89, 38.72], [-8.84, 7.22, 36.57], [-8.0, 4.7, 36.57], [-8.84, 3.41, 34.42], [-8.0, 0.89, 34.42], [-8.85, 7.22, 32.32], [-7.98, 4.71, 32.3], [-8.77, 3.42, 30.16], [-7.94, 0.9, 30.17], [-9.1, 6.79, 28.67], [-8.15, 4.55, 27.89]], "relaxed_positions_A": [[-3.47, 6.51, 6.81], [-5.19, 4.13, 6.52], [-5.2, 0.28, 7.07], [-3.47, 1.85, 7.18], [-5.2, 0.47, 9.24], [-3.46, 5.7, 9.46], [-3.47, 2.0, 9.45], [-5.2, 3.46, 9.74], [-3.47, 2.03, 11.79], [-5.2, 7.33, 12.04], [-5.2, 3.53, 12.04], [-3.47, 5.03, 12.29], [-5.2, 3.61, 14.34], [-3.47, 1.3, 14.59], [-3.47, 5.11, 14.59], [-5.2, 6.61, 14.84], [-3.47, 5.19, 16.9], [-5.2, 2.88, 17.15], [-5.2, 6.68, 17.15], [-3.47, 0.57, 17.4], [-5.2, 6.76, 19.45], [-3.47, 4.46, 19.7], [-3.47, 0.65, 19.7], [-5.2, 2.15, 19.95], [-3.46, 0.72, 22.01], [-5.21, 6.14, 22.41], [-5.2, 2.19, 22.28], [-3.48, 3.72, 22.58], [-5.24, 2.32, 24.49], [-6.93, 0.15, 25.5], [-7.0, 3.81, 24.69], [-5.18, 5.07, 25.67], [-0.0, 6.51, 6.81], [-1.72, 4.13, 6.52], [-1.74, 0.28, 7.07], [-0.0, 1.85, 7.18], [-1.73, 0.47, 9.24], [-10.4, 5.7, 9.46], [-0.0, 2.0, 9.45], [-1.73, 3.46, 9.74], [0.0, 2.03, 11.79], [-1.73, 7.33, 12.04], [-1.73, 3.53, 12.04], [0.0, 5.03, 12.29], [-1.73, 3.61, 14.34], [0.0, 1.3, 14.59], [0.0, 5.11, 14.59], [-1.73, 6.61, 14.84], [0.0, 5.19, 16.9], [-1.73, 2.88, 17.15], [-1.73, 6.68, 17.15], [0.0, 0.57, 17.4], [-1.73, 6.76, 19.45], [0.0, 4.46, 19.7], [0.0, 0.65, 19.7], [-1.73, 2.15, 19.95], [-10.4, 0.74, 22.01], [-1.74, 6.06, 22.25], [-1.73, 2.18, 22.26], [-0.0, 3.71, 22.49], [-1.71, 2.3, 24.56], [-3.39, 7.56, 25.24], [-3.4, 3.72, 24.76], [-1.77, 5.2, 24.84], [-6.94, 6.51, 6.81], [-8.66, 4.13, 6.52], [-8.67, 0.28, 7.07], [-6.94, 1.85, 7.18], [-8.67, 0.47, 9.24], [-6.93, 5.7, 9.46], [-6.93, 2.0, 9.45], [-8.67, 3.46, 9.74], [-6.93, 2.03, 11.79], [-8.67, 7.33, 12.04], [-8.67, 3.53, 12.04], [-6.93, 5.03, 12.29], [-8.67, 3.61, 14.34], [-6.93, 1.3, 14.59], [-6.93, 5.11, 14.59], [-8.67, 6.61, 14.84], [-6.93, 5.19, 16.9], [-8.67, 2.88, 17.15], [-8.67, 6.68, 17.15], [-6.93, 0.57, 17.4], [-8.67, 6.76, 19.45], [-6.93, 4.46, 19.7], [-6.93, 0.65, 19.7], [-8.67, 2.15, 19.95], [-6.94, 0.73, 21.99], [-8.65, 6.07, 22.19], [-8.66, 2.19, 22.25], [-6.91, 3.74, 22.51], [-8.64, 2.35, 24.54], [-10.32, 0.07, 24.89], [-10.38, 3.92, 24.66], [-8.63, 5.3, 24.72], [-2.19, 1.74, 44.6], [-1.18, 7.09, 45.33], [-1.92, 5.95, 43.08], [-1.09, 3.42, 42.99], [-8.87, 7.2, 40.84], [-1.1, 7.21, 40.88], [-1.92, 5.93, 38.73], [-1.08, 3.41, 38.73], [-1.92, 2.13, 36.58], [-1.08, 7.22, 36.58], [-1.92, 5.93, 34.44], [-1.08, 3.41, 34.44], [-1.93, 2.12, 32.33], [-1.1, 7.22, 32.31], [-2.06, 5.92, 30.21], [-1.03, 3.48, 30.25], [-2.16, 1.84, 28.65], [-1.17, 7.15, 28.07], [-5.66, 4.28, 44.6], [-4.65, 2.02, 45.33], [-5.39, 0.87, 43.08], [-4.56, 5.96, 42.99], [-1.94, 2.12, 40.84], [-4.57, 2.14, 40.88], [-5.39, 0.86, 38.73], [-4.55, 5.95, 38.73], [-5.39, 4.67, 36.58], [-4.55, 2.14, 36.58], [-5.39, 0.86, 34.44], [-4.55, 5.95, 34.44], [-5.36, 4.71, 32.21], [-4.55, 2.15, 32.29], [-5.29, 0.86, 30.1], [-4.65, 5.9, 29.93], [-5.44, 4.71, 27.52], [-4.59, 2.13, 27.9], [-9.13, 6.82, 44.6], [-8.11, 4.56, 45.33], [-8.86, 3.41, 43.08], [-8.02, 0.88, 42.99], [-5.4, 4.66, 40.84], [-8.03, 4.67, 40.88], [-8.86, 3.4, 38.73], [-8.02, 0.88, 38.73], [-8.86, 7.2, 36.58], [-8.02, 4.68, 36.58], [-8.86, 3.4, 34.44], [-8.02, 0.88, 34.44], [-8.86, 7.19, 32.31], [-7.99, 4.69, 32.32], [-8.77, 3.41, 30.15], [-7.95, 0.88, 30.19], [-9.11, 6.77, 28.67], [-8.15, 4.53, 27.9]], "largest_force_eV_per_A": 0.034}, "run_times": ["structure search with the learned potential PET-MAD and D3 (150 atoms): 247 s on 16 vCPUs (AMD EPYC).", "r²SCAN+rVV10 potentials and edges of a bulk crystal in our DFT code, 2 runs (2 to 4 atoms): 4 to 6 s each on 16 vCPUs (AMD EPYC).", "HSE06 band edges of a bulk crystal in our DFT code (4 atoms): 16 s on 16 vCPUs (AMD EPYC).", "HSE06 band edges of a bulk crystal in our DFT code (2 atoms): 26 s on 16 vCPUs (Intel Xeon).", "r²SCAN+rVV10 relaxation of a slab in our DFT code, 3 runs (54 to 150 atoms): 34 to 1,195 s each on 16 vCPUs (Intel Xeon).", "r²SCAN+rVV10 single point of a slab in our DFT code, 3 runs (54 to 150 atoms): 40 to 703 s each on 16 vCPUs (Intel Xeon)."]}